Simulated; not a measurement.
{"formula": "Ag2Zr3OF12", "space_group": "R-3m", "property": "band gap", "method": {"name": "HSE06, without phonons or spin–orbit coupling, but for the values that name the coupling", "program": "dft", "known_error": "In our tests on crystals other than halides to which it gave 4 to 6 eV, HSE06 missed 14 measured band gaps by 0.4 eV on average, nearly always too narrow, and 28 edges of absorption by as much, either way."}, "notes": ["Coordinates of k are in the reciprocal axes of the conventional cell."], "structure": {"cell": {"a": 7.655, "c": 26.946}, "sites": [["Ag", "3a", 0, 0, 0], ["Ag", "3b", 0, 0, 0.5], ["Ag", "6c", 0, 0, 0.1328], ["Zr", "18h", 0.1515, 0.8485, 0.2665], ["O", "6c", 0, 0, 0.2831], ["F", "18f", 0.3466, 0, 0], ["F", "18h", 0.1119, 0.8881, 0.5868], ["F", "18h", 0.1425, 0.8575, 0.1931], ["F", "18h", 0.1605, 0.8395, 0.9179]], "relaxed_in": "r²SCAN", "starting_structure": "a guess, made by putting other elements into another crystal's structure, and relaxing or resizing it with learned potentials"}, "values": {"band_gap_eV": 5.13, "gap_type": "indirect", "valence_top_at": "zone-boundary point k = (0, 0.5, 1)", "conduction_bottom_at": "Γ", "least_direct_gap_eV": 5.18, "least_direct_gap_at": "Γ", "band_gap_with_spin_orbit_eV": 5.04}, "ground_state": {"method": "r²SCAN", "program": "dft", "energy_above_hull_meV_per_atom": 0, "band_gap_eV": 3.54, "magnetic_order": "none"}, "notes_on_the_results": {"notes": ["The gap with spin–orbit coupling is HSE06's, less the 0.09 eV that the coupling takes from the gap in r²SCAN on this structure."]}, "run_times": {"this_property": ["HSE06 single point with band energies (36 atoms, 16 k-points, bands at 2 k-points): 36 s on 16 vCPUs (AMD EPYC).", "r²SCAN+SOC single point with band energies (36 atoms, 25 k-points, with a search for the band edges over many further k-points): 22 s on 16 vCPUs (AMD EPYC).", "Together these used 15 vCPU-minutes.", "Of these, the runs added for a study of the band edges with spin–orbit coupling (methods run: r²SCAN+SOC) used 5.9 vCPU-minutes.", "A calculation may also rest on runs that weren't added for it."]}}